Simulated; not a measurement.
{"subject": "Diffusion of O along the coincidence interface of Ir(111) with Ta-terminated WC-type TaN(0001)", "series": ["Solutes and the host's own atoms diffusing along the coincidence interface of Ir(111) with Ta-terminated WC-type TaN(0001), in which the moving element changes", "Diffusion of O along interfaces of Ir (fcc), in which the liner or cap changes"], "method": "Plane-wave PAW r²SCAN in our DFT code, at a cutoff of 570 eV, with no spin–orbit coupling, zero-point energy, tunnelling or entropy. The periodic cell has 187 sites and one defect, 10.9 Å from its images. Its size is fixed, as are the atoms at its second interface, 13.4 Å away through the Ir and 10.9 Å on the other side. The perfect crystal's cell has 108 sites, and meshes that are about as dense. A learned potential proposed the defect's forms and the hops between them, some of several atoms at once, from 4.5 Å into the Ir, where heights are negative, to 1.0 Å beyond the interface. The guest wasn't tried on the sites of the TaN or inside that, where it may lie lower. An optimiser of ours then relaxed on r²SCAN's forces the forms that might be lowest, and the forms and saddles of the lowest routes, aiming at 0.03 eV/Å, on 4 k-points and with a Gaussian smearing of 0.25 eV. Those runs had no spin. Hops in which atoms pass from site to site in a ring round the cell were left out. Each relaxed hop was traced from end to end, in steps that move no atom by more than about 1 Å, so a short one may have no points but its ends and its top. No frequencies were calculated. Each energy is a single point on 25 k-points, with a search for lower electronic states, extrapolated from a smearing of 0.15 eV. There the program solves a few k-points and interpolates to the rest, and the search's trials take a coarser mesh. The other methods are such single points on r²SCAN's deciding structures, on 25 k-points, scaled to their own volume of Ir: PBEsol (510 eV, lengths × 0.9959) and RPBE (510 eV, lengths × 1.011). Lengths, charges and moments are r²SCAN's. A route is a chain of hops that carries O on without end, at least partly along the named direction, and its migration barrier is its highest point over that defect's lowest form. Each activation energy counts from the lowest state in its own cell, so where the interface binds the mover it can have a higher one than the crystal and still carry more. An activation energy adds the cost of forming that defect from the lowest state of O in the same cell, with the host's atoms taken from or given to the perfect crystal. O was made to travel only as an interstitial.", "known_errors": "In random cases without a gap, a second search, twice as hard and on another potential, changed the easiest direction's value by 0.03 eV on average (2% of the mean value), and by over 0.1 eV in 4 of 32, and the other direction's by 0.02 eV on average (1% of the mean value), and by over 0.1 eV in 3 of 32. In tests, mostly of metals' grain boundaries, a new search in a cell of about twice the area changed the easiest direction's value by 0.15 eV on average (8% of the mean value), and by over 0.1 eV in 7 of 12, and the other direction's by 0.13 eV on average (6% of the mean value), and by over 0.1 eV in 3 of 11. One ordered boundary or interface at 0 K isn't a real one, which is more disordered and has many routes.", "lab_check": "This sort missed its lab check, of activation energies along wires' interfaces. Differences between liners or caps were off by 0.39 eV, or 128% of their measured size. Real liners and caps are often amorphous, and ours are crystals.", "clean_interface": {"method": "r²SCAN", "surface_cells_of_wire_and_partner": [16, 13], "angle_between_their_shortest_lattice_vectors_deg": 13.9, "wire_strain_percent": 0, "partner_principal_strains_percent": [2.7, 2.7], "wire_thickness_A": 13.4, "partner_thickness_A": 10.9, "wire_atoms_in_a_full_layer": 16, "wire_atoms_added_at_the_interface": 0, "wires_outer_layers": [{"atoms": 16, "spacing_from_the_partners_first_layer_A": 2.27}], "pairs_across_the_interface": {"Ir-N": {"shortest_A": 3.61}, "Ir-Ta": {"shortest_A": 2.5, "within_3.73_A": {"pairs_per_nm2": 52.7, "mean_A": 3.01}}}, "work_of_separation_J_m2": 6.1, "work_of_parting_one_layer_within_the_wire_J_m2": 3.76, "found_by": "learned potentials' searches over translations and the number of the wire's atoms, with the lowest forms relaxed in r²SCAN. The orientation and termination were chosen, and the interface was kept sharp."}, "in_the_perfect_crystal": [{"defect": "O on a site", "searched": {"PET-MAD": {"starts": 5, "forms": 1}, "r²SCAN": {"forms": 1}}, "forms": [{"form": "A", "O": {"neighbours_A": {"Ir": [1.98, 1.98, 1.98]}, "next_atom_beyond_those_A": 2.99, "Voronoi_volume_A3": 13.6, "from_the_nearest_Ir_site_A": 1.2, "Bader_charge_e": -0.85}, "over_the_lowest_form_eV": {"r²SCAN": 0.0}}], "lowest_form_over_the_lowest_state_of_O_here_eV": {"r²SCAN": 0.0, "PBEsol": 0.0, "RPBE": 0.0}}, {"defect": "O as an interstitial", "searched": {"PET-MAD": {"starts": 23, "forms": 2, "paths": 8}, "r²SCAN": {"forms": 2, "paths": 2}}, "forms": [{"form": "A", "O": {"neighbours_A": {"Ir": [1.94, 1.94, 1.94, 1.94]}, "next_atom_beyond_those_A": 3.19, "Voronoi_volume_A3": 10.7, "Bader_charge_e": -0.95}, "over_the_lowest_form_eV": {"r²SCAN": 0.0}}, {"form": "B", "O": {"neighbours_A": {"Ir": [1.91, 1.92, 2.1, 2.11, 2.46, 2.48]}, "next_atom_beyond_those_A": 2.92, "Voronoi_volume_A3": 9.6, "Bader_charge_e": -0.93}, "over_the_lowest_form_eV": {"r²SCAN": 2.51}}], "lowest_form_over_the_lowest_state_of_O_here_eV": {"r²SCAN": 0.3, "PBEsol": 0.3, "RPBE": 0.42}, "main_hops": [{"hop": 1, "between_forms": ["A", "B"], "atoms_that_move_A": [["O", 1.28]], "O_at_the_top": {"neighbours_A": {"Ir": [1.91, 1.91, 1.91]}, "next_atom_beyond_those_A": 2.51, "Voronoi_volume_A3": 9.9, "Bader_charge_e": -0.94}, "top_over_its_two_ends_eV": {"r²SCAN": [2.56, 0.05]}, "top_over_the_lowest_form_eV": {"r²SCAN": 2.56}}], "lowest_route_in_any_direction": {"hops_in_a_repeat": 2, "repeat_A": 2.72, "highest_hop": 1, "migration_barrier_eV": {"r²SCAN": 2.56, "PBEsol": 2.35, "RPBE": 2.21}}}], "at_the_interface": [{"defect": "O on a site", "searched": {"PET-MAD": {"starts": 28, "forms": 13}, "r²SCAN": {"forms": 1}}, "forms": [{"form": "A", "O": {"height_A": 0.63, "neighbours_A": {"Ta": [1.93, 1.94, 1.99]}, "next_atom_beyond_those_A": 2.66, "Voronoi_volume_A3": 13.9, "from_the_nearest_Ir_site_A": 1.78, "Bader_charge_e": -1.25}, "over_the_lowest_form_eV": {"r²SCAN": 0.0}}]}, {"defect": "O as an interstitial", "searched": {"PET-MAD": {"starts": 121, "forms": 39, "paths": 98}, "r²SCAN": {"forms": 7, "paths": 9, "further_tops_looked_at": 7}}, "forms": [{"form": "A", "O": {"height_A": 0.93, "neighbours_A": {"Ta": [1.97, 1.97, 1.97]}, "next_atom_beyond_those_A": 2.51, "Voronoi_volume_A3": 11.1, "Bader_charge_e": -1.23}, "over_the_lowest_form_eV": {"r²SCAN": 0.0}}, {"form": "B", "O": {"height_A": 0.71, "neighbours_A": {"Ta": [1.95, 2.01, 2.03], "Ir": [2.15]}, "next_atom_beyond_those_A": 2.57, "Voronoi_volume_A3": 10.8, "Bader_charge_e": -1.23}, "over_the_lowest_form_eV": {"r²SCAN": 0.5}}, {"form": "C", "O": {"height_A": 0.97, "neighbours_A": {"Ta": [1.94, 1.95, 1.96]}, "next_atom_beyond_those_A": 2.45, "Voronoi_volume_A3": 10.7, "Bader_charge_e": -1.23}, "over_the_lowest_form_eV": {"r²SCAN": 0.63}}, {"form": "D", "O": {"height_A": 0.77, "neighbours_A": {"Ta": [1.94, 1.97, 2.04], "Ir": [2.15]}, "next_atom_beyond_those_A": 2.53, "Voronoi_volume_A3": 10.3, "Bader_charge_e": -1.22}, "over_the_lowest_form_eV": {"r²SCAN": 1.28}}, {"form": "E", "O": {"height_A": 0.37, "neighbours_A": {"Ta": [1.93, 1.97, 2.03], "Ir": [1.94]}, "next_atom_beyond_those_A": 2.37, "Voronoi_volume_A3": 10.1, "Bader_charge_e": -1.22}, "over_the_lowest_form_eV": {"r²SCAN": 1.84}}, {"form": "F", "O": {"height_A": 0.38, "neighbours_A": {"Ir": [1.93], "Ta": [1.95, 1.97, 2.02]}, "next_atom_beyond_those_A": 2.38, "Voronoi_volume_A3": 10.2, "Bader_charge_e": -1.22}, "over_the_lowest_form_eV": {"r²SCAN": 1.95}}], "lowest_form_over_the_lowest_state_of_O_here_eV": {"r²SCAN": 0.0, "PBEsol": 0.0, "RPBE": 0.0}, "main_hops": [{"hop": 1, "between_forms": ["C", "F"], "atoms_that_move_A": [["O", 1.75]], "O_at_the_top": {"height_A": 0.53, "neighbours_A": {"Ta": [1.91, 1.95, 2.35], "Ir": [1.98], "N": [2.37]}, "next_atom_beyond_those_A": 2.95, "Voronoi_volume_A3": 11.1, "Bader_charge_e": -1.21}, "top_over_its_two_ends_eV": {"r²SCAN": [1.64, 0.32]}, "top_over_the_lowest_form_eV": {"r²SCAN": 2.27}}, {"hop": 2, "between_forms": ["E", "D"], "atoms_that_move_A": [["O", 1.54]], "O_at_the_top": {"height_A": 0.55, "neighbours_A": {"Ta": [1.89, 1.93], "Ir": [1.98]}, "next_atom_beyond_those_A": 2.39, "Voronoi_volume_A3": 11.0, "Bader_charge_e": -1.2}, "top_over_its_two_ends_eV": {"r²SCAN": [0.56, 1.12]}, "top_over_the_lowest_form_eV": {"r²SCAN": 2.4}}, {"hop": 3, "between_forms": ["B", "E"], "atoms_that_move_A": [["O", 1.91]], "O_at_the_top": {"height_A": 0.55, "neighbours_A": {"Ta": [1.92, 1.96], "Ir": [2.1]}, "next_atom_beyond_those_A": 2.38, "Voronoi_volume_A3": 11.1, "Bader_charge_e": -1.2}, "top_over_its_two_ends_eV": {"r²SCAN": [2.29, 0.94]}, "top_over_the_lowest_form_eV": {"r²SCAN": 2.79}}, {"hop": 4, "between_forms": ["F", "D"], "atoms_that_move_A": [["O", 1.76]], "O_at_the_top": {"height_A": 0.71, "neighbours_A": {"Ta": [1.94, 1.96]}, "next_atom_beyond_those_A": 2.26, "Voronoi_volume_A3": 10.3, "Bader_charge_e": -1.22}, "top_over_its_two_ends_eV": {"r²SCAN": [0.87, 1.54]}, "top_over_the_lowest_form_eV": {"r²SCAN": 2.82}}], "lowest_route_along_[-101]": {"hops_in_a_repeat": 8, "repeat_A": {"[-101]": 10.88, "[1-21]": 0.0}, "highest_hop": 4, "migration_barrier_eV": {"r²SCAN": 2.82, "PBEsol": 2.69, "RPBE": 2.6}}, "lowest_route_along_[1-21]": {"hops_in_a_repeat": 8, "repeat_A": {"[-101]": 5.44, "[1-21]": 9.42}, "highest_hop": 4, "migration_barrier_eV": {"r²SCAN": 2.82, "PBEsol": 2.69, "RPBE": 2.6}}}], "result": {"in the perfect crystal": {"carried_in_r²SCAN_by": "O as an interstitial", "activation_energy_eV": {"r²SCAN": 2.86, "PBEsol": 2.65, "RPBE": 2.63}}, "along [-101]": {"carried_in_r²SCAN_by": "O as an interstitial", "activation_energy_eV": {"r²SCAN": 2.82, "PBEsol": 2.69, "RPBE": 2.6}}, "along [1-21]": {"carried_in_r²SCAN_by": "O as an interstitial", "activation_energy_eV": {"r²SCAN": 2.82, "PBEsol": 2.69, "RPBE": 2.6}}, "segregation_energy_eV_negative_if_bound": {"r²SCAN": -4.53, "PBEsol": -4.56, "RPBE": -4.26}, "easiest_top_over_the_lowest_state_in_the_perfect_crystal_eV": {"r²SCAN": -1.71, "PBEsol": -1.87, "RPBE": -1.66}, "easiest_direction_less_the_perfect_crystal_eV": {"r²SCAN": -0.04, "PBEsol": 0.04, "RPBE": -0.03}, "agreement": "In r²SCAN, PBEsol and RPBE the difference is within 0.05 eV of zero.", "with_the_segregation_energy_counted": {"about": "That difference plus the segregation energy is the change in the activation energy of the flux of O, while it's dilute and in equilibrium with the perfect crystal. A strongly bound one soon fills its sites, and then gains less.", "easiest_direction_less_the_perfect_crystal_eV": {"r²SCAN": -4.58, "PBEsol": -4.52, "RPBE": -4.29}, "agreement": "The methods agree on the sign. In r²SCAN, PBEsol and RPBE that flux has a lower activation energy along the interface. They span 0.29 eV, or 6% of the largest."}, "second_code": "On the same structures and the relaxations' k-points, r²SCAN gives the easiest route a migration barrier of 2.82 eV in our DFT code and 2.83 eV in VASP, 0% apart.", "log10_rates": {"about": "The common logarithm of (kT/h) exp(−E/kT), per second, with that activation energy as E. The prefactor is assumed, and entropies and correlation are left out, so it may be off by a few powers of ten.", "at_100_C": {"easiest direction": {"r²SCAN": -25.2, "PBEsol": -23.4, "RPBE": -22.2, "spread": 3.0}, "perfect crystal": {"r²SCAN": -25.7, "PBEsol": -22.9, "RPBE": -22.6, "spread": 3.1}}, "at_400_C": {"easiest direction": {"r²SCAN": -8.0, "PBEsol": -7.0, "RPBE": -6.3, "spread": 1.7}, "perfect crystal": {"r²SCAN": -8.3, "PBEsol": -6.7, "RPBE": -6.5, "spread": 1.8}}}}, "structures": {"of": "O as an interstitial, at the interface, relaxed in r²SCAN", "cell_A": [[10.8748, 0.0, 0.0], [-5.4374, 9.4178, 0.0], [-5.4374, 3.1393, 24.319]], "interface_at_z_A": 12.16, "symbols": "Ir Ir Ir Ir Ir Ir Ir Ir Ir Ir Ir Ir Ir Ir Ir Ir N N N N N N N N N N N N N Ta Ta Ta Ta Ta Ta Ta Ta Ta Ta Ta Ta Ta Ir Ir Ir Ir Ir Ir Ir Ir Ir Ir Ir Ir Ir Ir Ir Ir Ir Ir Ir Ir Ir Ir Ir Ir Ir Ir Ir Ir Ir Ir Ir Ir Ir Ir Ir Ir Ir Ir Ir Ir Ir Ir Ir Ir Ir Ir Ir Ir Ir Ir Ir Ir Ir Ir Ir Ir Ir Ir Ir Ir Ir Ir Ir Ir Ir Ir Ir Ir Ir Ir Ir Ir Ir Ir Ir Ir Ir Ir Ir Ir Ta Ta Ta Ta Ta Ta Ta Ta Ta Ta Ta Ta Ta N N N N N N N N N N N N N Ta Ta Ta Ta Ta Ta Ta Ta Ta Ta Ta Ta Ta N N N N N N N N N N N N N Ta Ta Ta Ta Ta Ta Ta Ta Ta Ta Ta Ta Ta O", "lowest_form_A": [[-5.08, 3.49, 24.31], [-6.48, 5.9, 24.12], [-8.05, 8.19, 24.1], [-9.35, 10.52, 24.31], [-2.43, 3.3, 24.31], [-3.69, 5.77, 24.18], [-5.12, 8.14, 24.12], [-6.58, 10.38, 24.18], [0.36, 3.32, 24.12], [-1.06, 5.6, 24.1], [-2.48, 8.16, 24.12], [-3.82, 10.44, 24.12], [3.12, 3.53, 24.1], [1.63, 5.77, 24.04], [0.14, 8.1, 24.12], [-1.15, 10.58, 24.18], [-4.27, 4.31, 20.46], [-6.35, 6.48, 20.42], [3.69, 3.58, 20.42], [2.5, 8.65, 20.42], [1.63, 5.77, 20.4], [0.8, 2.9, 20.42], [0.4, 10.81, 20.46], [-0.44, 7.93, 20.42], [-1.3, 5.08, 20.42], [-7.56, 11.61, 20.46], [-2.55, 10.1, 20.45], [-3.4, 7.22, 20.45], [-5.48, 9.41, 20.45], [-2.58, 3.98, 21.91], [-4.75, 5.97, 21.91], [5.28, 3.02, 21.91], [-6.69, 8.13, 21.9], [3.24, 5.23, 21.88], [-3.04, 11.8, 21.9], [-8.69, 10.31, 21.91], [1.29, 7.44, 21.88], [0.36, 4.65, 21.88], [-5.88, 11.2, 21.91], [-0.79, 9.56, 21.91], [-1.69, 6.8, 21.9], [-3.81, 8.91, 21.89], [-3.81, 8.91, 2.2], [0.28, 1.9, 2.13], [-1.12, 4.22, 2.09], [-2.5, 6.54, 2.13], [-1.05, 8.87, 2.13], [3.03, 1.81, 2.13], [1.65, 4.2, 2.08], [0.26, 6.54, 2.08], [1.66, 8.93, 2.09], [5.73, 1.82, 2.09], [4.35, 4.17, 2.09], [2.98, 6.58, 2.08], [4.36, 8.96, 2.13], [8.43, 1.88, 2.09], [7.04, 4.19, 2.09], [5.65, 6.54, 2.13], [-2.44, 8.12, 4.35], [1.63, 1.08, 4.35], [0.28, 3.44, 4.31], [-1.08, 5.78, 4.32], [0.29, 8.11, 4.31], [4.36, 1.05, 4.32], [2.98, 3.42, 4.32], [1.63, 5.77, 4.29], [2.99, 8.12, 4.32], [7.08, 1.06, 4.3], [5.69, 3.41, 4.3], [4.32, 5.76, 4.31], [-5.18, 8.12, 4.35], [-1.08, 1.08, 4.32], [-2.45, 3.43, 4.3], [-3.83, 5.77, 4.32], [-1.07, 7.34, 6.55], [-2.45, 9.7, 6.54], [1.62, 2.65, 6.55], [0.28, 4.99, 6.55], [1.63, 7.33, 6.55], [0.27, 9.7, 6.51], [4.32, 2.65, 6.51], [2.98, 4.99, 6.55], [4.34, 7.32, 6.54], [2.99, 9.67, 6.51], [7.07, 2.63, 6.49], [5.71, 4.99, 6.51], [-3.8, 7.34, 6.54], [-5.17, 9.69, 6.54], [-1.09, 2.63, 6.51], [-2.42, 5.0, 6.51], [0.27, 6.55, 8.79], [-1.11, 8.94, 8.76], [2.96, 1.86, 8.75], [1.64, 4.2, 8.79], [2.99, 6.56, 8.79], [1.59, 8.88, 8.71], [5.67, 1.87, 8.66], [4.34, 4.25, 8.71], [5.74, 6.56, 8.76], [4.35, 8.88, 8.75], [8.42, 1.8, 8.66], [7.1, 4.22, 8.66], [-2.43, 6.57, 8.75], [-3.81, 8.91, 8.74], [0.26, 1.81, 8.76], [-1.05, 4.18, 8.71], [1.63, 5.77, 11.18], [0.18, 8.1, 11.07], [-1.08, 10.6, 11.02], [3.1, 3.53, 11.13], [4.38, 5.86, 11.07], [2.84, 8.16, 11.12], [1.57, 10.47, 10.77], [5.73, 3.47, 10.77], [-3.71, 5.71, 11.03], [-5.14, 8.11, 11.04], [-6.63, 10.42, 11.03], [-2.41, 3.37, 10.77], [-1.05, 5.62, 11.12], [-2.45, 8.16, 11.04], [-3.84, 10.46, 11.04], [0.33, 3.35, 11.07], [-2.48, 4.08, 13.25], [-4.71, 5.99, 13.32], [5.15, 3.06, 13.25], [4.23, 8.11, 13.3], [3.24, 5.24, 13.33], [2.35, 2.35, 13.3], [2.22, 10.18, 13.25], [1.28, 7.43, 13.33], [0.36, 4.64, 13.33], [-0.45, 1.74, 13.32], [-0.82, 9.59, 13.32], [-1.7, 6.86, 13.3], [-3.81, 8.91, 13.28], [-4.25, 4.41, 14.8], [4.53, 6.48, 14.79], [3.68, 3.58, 14.78], [2.49, 8.64, 14.78], [1.63, 5.77, 14.81], [0.79, 2.9, 14.79], [0.31, 10.78, 14.8], [-0.44, 7.93, 14.79], [-1.29, 5.08, 14.78], [-2.05, 2.12, 14.8], [-2.56, 10.1, 14.75], [-3.4, 7.23, 14.75], [-5.47, 9.39, 14.75], [-2.56, 3.84, 16.15], [-4.65, 6.02, 16.18], [5.4, 3.11, 16.15], [-6.73, 8.18, 16.17], [3.3, 5.28, 16.19], [2.46, 2.39, 16.17], [2.05, 10.36, 16.15], [1.22, 7.46, 16.19], [0.37, 4.57, 16.19], [-5.89, 11.09, 16.18], [-0.88, 9.62, 16.18], [-1.72, 6.74, 16.17], [-3.81, 8.91, 16.17], [-4.23, 4.32, 17.6], [-6.32, 6.5, 17.61], [3.72, 3.58, 17.6], [2.48, 8.68, 17.6], [1.63, 5.77, 17.6], [0.79, 2.88, 17.61], [0.38, 10.84, 17.6], [-0.46, 7.94, 17.61], [-1.31, 5.05, 17.6], [-7.58, 11.57, 17.6], [-2.55, 10.11, 17.61], [-3.39, 7.22, 17.61], [-5.48, 9.4, 17.61], [-2.56, 3.85, 19.04], [-4.66, 6.01, 19.04], [5.39, 3.1, 19.04], [-6.73, 8.19, 19.03], [3.3, 5.28, 19.02], [-2.97, 11.8, 19.03], [-8.82, 10.36, 19.04], [1.22, 7.46, 19.02], [0.37, 4.57, 19.02], [-5.9, 11.1, 19.04], [-0.87, 9.63, 19.04], [-1.72, 6.74, 19.03], [-3.81, 8.91, 19.04], [7.07, 2.63, 13.09]], "top_of_the_easiest_route_A": [[-5.08, 3.49, 24.31], [-6.48, 5.9, 24.12], [-8.05, 8.19, 24.1], [-9.35, 10.52, 24.31], [-2.43, 3.3, 24.31], [-3.69, 5.77, 24.18], [-5.12, 8.14, 24.12], [-6.58, 10.38, 24.18], [0.36, 3.32, 24.12], [-1.06, 5.6, 24.1], [-2.48, 8.16, 24.12], [-3.82, 10.44, 24.12], [3.12, 3.53, 24.1], [1.63, 5.77, 24.04], [0.14, 8.1, 24.12], [-1.15, 10.58, 24.18], [-4.27, 4.31, 20.46], [-6.35, 6.48, 20.42], [3.69, 3.58, 20.42], [2.5, 8.65, 20.42], [1.63, 5.77, 20.4], [0.8, 2.9, 20.42], [0.4, 10.81, 20.46], [-0.44, 7.93, 20.42], [-1.3, 5.08, 20.42], [-7.56, 11.61, 20.46], [-2.55, 10.1, 20.45], [-3.4, 7.22, 20.45], [-5.48, 9.41, 20.45], [-2.58, 3.98, 21.91], [-4.75, 5.97, 21.91], [5.28, 3.02, 21.91], [-6.69, 8.13, 21.9], [3.24, 5.23, 21.88], [-3.04, 11.8, 21.9], [-8.69, 10.31, 21.91], [1.29, 7.44, 21.88], [0.36, 4.65, 21.88], [-5.88, 11.2, 21.91], [-0.79, 9.56, 21.91], [-1.69, 6.8, 21.9], [-3.81, 8.91, 21.89], [-3.79, 8.91, 2.19], [0.31, 1.9, 2.13], [-1.1, 4.21, 2.1], [-2.48, 6.54, 2.13], [-1.03, 8.87, 2.13], [3.05, 1.8, 2.12], [1.67, 4.2, 2.08], [0.28, 6.53, 2.09], [1.68, 8.92, 2.09], [5.75, 1.82, 2.09], [4.37, 4.16, 2.1], [3.0, 6.57, 2.08], [4.38, 8.96, 2.12], [8.45, 1.88, 2.09], [7.06, 4.18, 2.09], [5.67, 6.54, 2.13], [-2.41, 8.11, 4.34], [1.66, 1.07, 4.34], [0.31, 3.43, 4.31], [-1.06, 5.77, 4.32], [0.32, 8.11, 4.31], [4.4, 1.04, 4.32], [3.02, 3.41, 4.32], [1.66, 5.76, 4.3], [3.03, 8.12, 4.31], [7.12, 1.05, 4.3], [5.73, 3.4, 4.31], [4.36, 5.75, 4.32], [-5.15, 8.11, 4.34], [-1.04, 1.07, 4.31], [-2.42, 3.42, 4.3], [-3.8, 5.75, 4.32], [-1.02, 7.34, 6.53], [-2.4, 9.7, 6.53], [1.67, 2.63, 6.55], [0.33, 4.97, 6.54], [1.68, 7.32, 6.54], [0.32, 9.7, 6.52], [4.38, 2.64, 6.53], [3.04, 4.97, 6.56], [4.39, 7.31, 6.53], [3.03, 9.66, 6.51], [7.11, 2.62, 6.5], [5.76, 4.97, 6.53], [-3.76, 7.32, 6.52], [-5.13, 9.68, 6.52], [-1.04, 2.61, 6.51], [-2.38, 4.98, 6.52], [0.32, 6.52, 8.74], [-1.05, 8.94, 8.74], [3.03, 1.84, 8.76], [1.7, 4.17, 8.79], [3.04, 6.55, 8.77], [1.64, 8.89, 8.73], [5.73, 1.88, 8.71], [4.43, 4.22, 8.77], [5.8, 6.55, 8.74], [4.41, 8.86, 8.72], [8.48, 1.79, 8.68], [7.18, 4.2, 8.71], [-2.37, 6.57, 8.72], [-3.76, 8.9, 8.72], [0.31, 1.8, 8.77], [-1.01, 4.15, 8.71], [1.7, 5.73, 11.13], [0.32, 8.09, 10.89], [-1.02, 10.58, 11.14], [3.16, 3.49, 11.1], [4.43, 5.83, 11.03], [2.96, 8.14, 11.05], [1.63, 10.49, 10.84], [5.86, 3.49, 10.95], [-3.63, 5.75, 10.99], [-5.08, 8.08, 11.03], [-6.52, 10.38, 10.98], [-2.31, 3.29, 10.89], [-0.99, 5.59, 10.92], [-2.37, 8.15, 11.0], [-3.76, 10.44, 11.02], [0.45, 3.33, 11.14], [-2.7, 3.86, 13.29], [-4.86, 5.84, 13.28], [5.22, 2.95, 13.31], [4.31, 8.16, 13.28], [3.24, 5.18, 13.31], [2.32, 2.36, 13.29], [2.13, 10.34, 13.28], [1.58, 7.52, 13.28], [0.3, 4.69, 13.29], [-0.49, 1.8, 13.29], [-0.84, 9.31, 13.35], [-2.13, 6.63, 13.22], [-3.83, 8.92, 13.28], [-4.34, 4.27, 14.77], [4.53, 6.48, 14.78], [3.65, 3.56, 14.78], [2.51, 8.66, 14.8], [1.62, 5.8, 14.77], [0.74, 2.94, 14.76], [0.35, 10.78, 14.74], [-0.51, 8.06, 15.03], [-1.38, 5.08, 14.76], [-2.16, 2.18, 14.76], [-2.58, 10.1, 14.74], [-3.46, 7.19, 14.77], [-5.49, 9.42, 14.76], [-2.6, 3.84, 16.17], [-4.7, 6.0, 16.17], [5.36, 3.1, 16.17], [-6.74, 8.2, 16.17], [3.27, 5.28, 16.17], [2.43, 2.39, 16.16], [2.04, 10.37, 16.17], [1.19, 7.48, 16.18], [0.34, 4.59, 16.16], [-5.92, 11.11, 16.17], [-0.91, 9.66, 16.22], [-1.76, 6.75, 16.17], [-3.84, 8.92, 16.16], [-4.26, 4.32, 17.61], [-6.34, 6.5, 17.6], [3.7, 3.59, 17.6], [2.46, 8.68, 17.6], [1.61, 5.78, 17.59], [0.77, 2.89, 17.59], [0.37, 10.84, 17.62], [-0.48, 7.95, 17.64], [-1.33, 5.05, 17.6], [-7.59, 11.58, 17.6], [-2.58, 10.12, 17.61], [-3.42, 7.22, 17.6], [-5.5, 9.41, 17.6], [-2.57, 3.85, 19.04], [-4.67, 6.01, 19.04], [5.38, 3.1, 19.04], [-6.74, 8.19, 19.03], [3.29, 5.28, 19.02], [-2.98, 11.8, 19.03], [-8.82, 10.37, 19.04], [1.21, 7.46, 19.02], [0.36, 4.57, 19.02], [-5.91, 11.1, 19.04], [-0.88, 9.63, 19.05], [-1.74, 6.74, 19.03], [-3.82, 8.91, 19.04], [-0.28, 7.18, 12.87]]}, "run_times": ["search for forms and paths on the learned potential PET-MAD, 17 runs (108 to 188 atoms): 3 to 1,567 s each on 8 vCPUs (AMD EPYC, Intel Xeon).", "search for forms and paths on the learned potential PET-MAD (188 atoms): 3,356 s on 16 vCPUs (AMD EPYC).", "r²SCAN relaxations of forms, paths and saddles in our DFT code, 28 runs (187 to 188 atoms): 339 to 4,489 s each on 16 vCPUs (AMD EPYC, Intel Xeon).", "r²SCAN single point, with a search for lower electronic states, in our DFT code, 4 runs (109 to 187 atoms): 42 to 113 s each on one H100.", "PBEsol stresses of the perfect crystal, for its lattice, in our DFT code (1 atoms): 5 s on 16 vCPUs (AMD EPYC).", "PBEsol single point, with a search for lower electronic states, in our DFT code, 6 runs (108 to 188 atoms): 28 to 58 s each on one H100.", "RPBE stresses of the perfect crystal, for its lattice, in our DFT code (1 atoms): 5 s on 16 vCPUs (AMD EPYC).", "RPBE single point, with a search for lower electronic states, in our DFT code, 6 runs (108 to 188 atoms): 30 to 80 s each on one H100.", "r²SCAN single point, with a search for lower electronic states, in our DFT code, 10 runs (188 atoms): 1,072 to 2,486 s each on 32 vCPUs (AMD EPYC, Intel Xeon 6975P-C).", "r²SCAN single point, with a search for lower electronic states, in our DFT code, 2 runs (108 to 187 atoms): 49 to 92 s each on one H200.", "r²SCAN relaxations of forms, paths and saddles in our DFT code, 5 runs (108 to 109 atoms): 278 to 2,405 s each on 8 vCPUs (AMD EPYC, Intel Xeon).", "r²SCAN single point, with a search for lower electronic states, in our DFT code (108 atoms): 643 s on 16 vCPUs (Intel Xeon 6975P-C).", "PBEsol single point, with a search for lower electronic states, in our DFT code, 2 runs (109 atoms): 147 to 233 s each on 16 vCPUs (AMD EPYC 9755, Intel Xeon).", "RPBE single point, with a search for lower electronic states, in our DFT code, 2 runs (109 atoms): 209 to 275 s each on 16 vCPUs (AMD EPYC 9755, Intel Xeon).", "PBEsol single point, with a search for lower electronic states, in our DFT code (108 atoms): 22 s on one H200.", "RPBE single point, with a search for lower electronic states, in our DFT code (108 atoms): 22 s on one H200."]}